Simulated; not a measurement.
{"formula": "Ir4PdIn5", "space_group": "P4/mmm", "property": "Bader charges", "method": {"name": "r²SCAN, with Bader's analysis of the density", "program": "our DFT code", "known_error": "In our tests on over 100 crystals, our DFT code's and VASP's mean charges of an element differed by 0.01 e in the median, and by about 0.3 e at most, in perchlorates, where our DFT code's match a calculation with all the electrons."}, "notes": ["Sites are numbered by element in the order of the structure's list, and are given only where an element's atoms differ by 0.05 e or more.", "A Bader charge is not an oxidation state: in a salt it's usually smaller, and in an alloy it also counts how the atoms share the space.", "Our own script averages the atoms' charges, and gives any maximum of the density on a bond between two like atoms of a non-metal or metalloid to those atoms.", "Electrons between the atoms, as in an electride, count as an atom's unless the density has a maximum there.", "The values leave out spin–orbit coupling."], "values": {"mean_charges_e": {"Ir": -0.92, "Pd": -0.56, "In": 0.85}, "charges_of_unlike_sites_e": {"In1": 0.9, "In2": 0.77, "In3": 0.9}, "mean_basin_volumes_Å3": {"Pd": 18.3, "Ir": 19.9, "In": 14.2}}, "structure": {"cell": {"a": 3.077, "c": 17.839}, "sites": [["Pd", "1a", 0, 0, 0], ["Ir", "2g", 0, 0, 0.2011], ["Ir", "2g", 0, 0, 0.4006], ["In", "1d", 0.5, 0.5, 0.5], ["In", "2h", 0.5, 0.5, 0.1036], ["In", "2h", 0.5, 0.5, 0.3019]], "relaxed_in": "r²SCAN", "starting_structure": "a guess, made by putting other elements into a known structure and scaling its cell"}, "ground_state": {"method": "r²SCAN", "program": "our DFT code", "energy_above_hull_meV_per_atom": 48, "magnetic_order": "none"}, "run_times": {"this_property": ["Our DFT code, r²SCAN single point with Bader charges (10 atoms, 512 k-points): 27 s on 4 vCPUs (AMD EPYC)."]}}